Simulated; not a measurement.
{"series": "Vacancies, alone or with a guest, diffusing along the Σ13 (31-40) twin boundary of TaN (WC type)", "what_changes": "the moving element", "about": "These values are gathered from the members' own records, and the series may have further members that aren't given here. A pair of members is compared in the methods that have both. The methods disagree on it if two put it in opposite orders, each by more than any stated margin, and it's otherwise too close to tell if one is within that margin. Signs are counted likewise. A percentage is null where the mean size is within the margin. Agreement between methods doesn't show that they're right.", "quantities": [{"quantity": "migration barrier in the easiest direction, in eV", "methods_and_checks": ["r²SCAN forms and saddles in the DFT code, from a learned potential's search, with the other methods as single points on those structures, scaled to their own lattices. They're at 0 K, with one defect in a small periodic cell. Each migration barrier counts from the lowest state in its own cell, so a boundary that binds the mover can have a higher one than the crystal and still carry more. A migration barrier leaves out the cost of forming the defect. No antisites were sought. Too few measurements could be compared to pass or fail our migration barriers in conducting compounds. The mean error of r²SCAN was 1.56 eV for 3 loosely measured activation energies of guests in films of TiN (205% of their size, with all of ours too high). Such measurements disagree widely, and a film may have open gaps between its grains."], "members": [{"member": "the N vacancy", "r²SCAN": 3.38, "PBEsol": 3.18, "RPBE": 3.06}, {"member": "O in place of N, with one N vacancy", "r²SCAN": 4.77, "PBEsol": 4.63, "RPBE": 4.3}, {"member": "Al in place of Ta, with one Ta vacancy", "r²SCAN": 2.9, "PBEsol": 2.74, "RPBE": 2.52}, {"member": "Si in place of Ta, with one Ta vacancy", "r²SCAN": 3.47, "PBEsol": 3.33, "RPBE": 3.15}, {"member": "Cu in place of Ta, with one Ta vacancy", "r²SCAN": 3.65, "PBEsol": 3.49, "RPBE": 3.22}, {"member": "the Ta vacancy", "r²SCAN": 1.15, "PBEsol": 1.11, "RPBE": 1.03}], "agreement": {"margin": 0.05, "all methods": {"on_each_member's_sign": {"agree": 6, "disagree": 0}, "on_each_pair's_order": {"agree": 15, "disagree": 0}}, "PBEsol against r²SCAN": {"on_each_member's_sign": {"agree": 6, "disagree": 0}, "on_each_pair's_order": {"agree": 15, "disagree": 0}, "mean_difference": -0.14, "mean_absolute_difference_as_percent_of_the_mean_size": 4.3, "mean_absolute_difference_in_changes_between_members_as_percent_of_their_mean_size": 4.3}, "RPBE against r²SCAN": {"on_each_member's_sign": {"agree": 6, "disagree": 0}, "on_each_pair's_order": {"agree": 15, "disagree": 0}, "mean_difference": -0.34, "mean_absolute_difference_as_percent_of_the_mean_size": 10.6, "mean_absolute_difference_in_changes_between_members_as_percent_of_their_mean_size": 10.5}}}, {"quantity": "segregation energy of the lowest state, in eV (negative where it's bound)", "methods_and_checks": [{"for": ["the N vacancy", "the Ta vacancy"], "about": "r²SCAN forms and saddles in the DFT code, from a learned potential's search, with the other methods as single points on those structures, scaled to their own lattices. They're at 0 K, with one defect in a small periodic cell. Each migration barrier counts from the lowest state in its own cell, so a boundary that binds the mover can have a higher one than the crystal and still carry more. A migration barrier leaves out the cost of forming the defect. No antisites were sought. Too few measurements could be compared to pass or fail our migration barriers in conducting compounds. The mean error of r²SCAN was 1.56 eV for 3 loosely measured activation energies of guests in films of TiN (205% of their size, with all of ours too high). Such measurements disagree widely, and a film may have open gaps between its grains."}, {"for": ["O in place of N, with one N vacancy", "Al in place of Ta, with one Ta vacancy", "Si in place of Ta, with one Ta vacancy", "Cu in place of Ta, with one Ta vacancy"], "about": "r²SCAN forms and saddles in the DFT code, from a learned potential's search, with the other methods as single points on those structures, scaled to their own lattices. They're at 0 K, with one defect in a small periodic cell. Each migration barrier counts from the lowest state in its own cell, so a boundary that binds the mover can have a higher one than the crystal and still carry more. A migration barrier leaves out the cost of forming the defect. No antisites were sought. Too few measurements could be compared to pass or fail our migration barriers in conducting compounds. The mean error of r²SCAN was 1.56 eV for 3 loosely measured activation energies of guests in films of TiN (205% of their size, with all of ours too high). Such measurements disagree widely, and a film may have open gaps between its grains. The perfect crystal's energy, from which a segregation energy counts, is corrected to a cell of 432 sites, by r²SCAN's change there, in every method. "}], "members": [{"member": "the N vacancy", "r²SCAN": -2.57, "PBEsol": -2.5, "RPBE": -2.32}, {"member": "O in place of N, with one N vacancy", "r²SCAN": -3.86, "PBEsol": -3.76, "RPBE": -3.6}, {"member": "Al in place of Ta, with one Ta vacancy", "note": "For Al in place of Ta, with one Ta vacancy, in the perfect crystal: the final single point at its lowest form is magnetic, which lowers it by 0.06 eV in r²SCAN, and it wasn't relaxed in that state. For Al in place of Ta, with one Ta vacancy, in the perfect crystal: the final single point at its highest point in any direction is magnetic, which lowers it by 0.09 eV in r²SCAN, and it wasn't relaxed in that state.", "r²SCAN": -2.01, "PBEsol": -1.7, "RPBE": -1.8}, {"member": "Si in place of Ta, with one Ta vacancy", "note": "For Si in place of Ta, with one Ta vacancy, in the perfect crystal: the final single point at its highest point in any direction is magnetic, which lowers it by 0.07 eV in r²SCAN, and it wasn't relaxed in that state.", "r²SCAN": -2.35, "PBEsol": -2.14, "RPBE": -2.19}, {"member": "Cu in place of Ta, with one Ta vacancy", "note": "For Cu in place of Ta, with one Ta vacancy, in the perfect crystal: the final single point at its highest point in any direction is magnetic, which lowers it by 0.07 eV in r²SCAN, and it wasn't relaxed in that state.", "r²SCAN": -2.62, "PBEsol": -2.3, "RPBE": -2.43}, {"member": "the Ta vacancy", "r²SCAN": -1.09, "PBEsol": -0.91, "RPBE": -0.91}], "agreement": {"margin": 0.05, "all methods": {"on_each_member's_sign": {"agree": 6, "disagree": 0}, "on_each_pair's_order": {"agree": 14, "disagree": 1}}, "PBEsol against r²SCAN": {"on_each_member's_sign": {"agree": 6, "disagree": 0}, "on_each_pair's_order": {"agree": 14, "disagree": 0, "too_close_to_tell": 1}, "mean_difference": 0.198, "mean_absolute_difference_as_percent_of_the_mean_size": 8.2, "mean_absolute_difference_in_changes_between_members_as_percent_of_their_mean_size": 12.0}, "RPBE against r²SCAN": {"on_each_member's_sign": {"agree": 6, "disagree": 0}, "on_each_pair's_order": {"agree": 14, "disagree": 0, "too_close_to_tell": 1}, "mean_difference": 0.208, "mean_absolute_difference_as_percent_of_the_mean_size": 8.6, "mean_absolute_difference_in_changes_between_members_as_percent_of_their_mean_size": 4.6}}}, {"quantity": "migration barrier in the easiest direction less the perfect crystal's, in eV", "methods_and_checks": ["r²SCAN forms and saddles in the DFT code, from a learned potential's search, with the other methods as single points on those structures, scaled to their own lattices. They're at 0 K, with one defect in a small periodic cell. Each migration barrier counts from the lowest state in its own cell, so a boundary that binds the mover can have a higher one than the crystal and still carry more. A migration barrier leaves out the cost of forming the defect. No antisites were sought. Too few measurements could be compared to pass or fail our migration barriers in conducting compounds. The mean error of r²SCAN was 1.56 eV for 3 loosely measured activation energies of guests in films of TiN (205% of their size, with all of ours too high). Such measurements disagree widely, and a film may have open gaps between its grains."], "members": [{"member": "the N vacancy", "r²SCAN": -0.94, "PBEsol": -0.72, "RPBE": -0.71}, {"member": "O in place of N, with one N vacancy", "r²SCAN": 0.69, "PBEsol": 0.97, "RPBE": 0.78}, {"member": "Al in place of Ta, with one Ta vacancy", "note": "For Al in place of Ta, with one Ta vacancy, in the perfect crystal: the final single point at its lowest form is magnetic, which lowers it by 0.06 eV in r²SCAN, and it wasn't relaxed in that state. For Al in place of Ta, with one Ta vacancy, in the perfect crystal: the final single point at its highest point in any direction is magnetic, which lowers it by 0.09 eV in r²SCAN, and it wasn't relaxed in that state.", "r²SCAN": -0.5, "PBEsol": -0.65, "RPBE": -0.64}, {"member": "Si in place of Ta, with one Ta vacancy", "note": "For Si in place of Ta, with one Ta vacancy, in the perfect crystal: the final single point at its highest point in any direction is magnetic, which lowers it by 0.07 eV in r²SCAN, and it wasn't relaxed in that state.", "r²SCAN": -0.31, "PBEsol": -0.3, "RPBE": -0.18}, {"member": "Cu in place of Ta, with one Ta vacancy", "note": "For Cu in place of Ta, with one Ta vacancy, in the perfect crystal: the final single point at its highest point in any direction is magnetic, which lowers it by 0.07 eV in r²SCAN, and it wasn't relaxed in that state.", "r²SCAN": 0.68, "PBEsol": 0.37, "RPBE": 0.32}, {"member": "the Ta vacancy", "r²SCAN": -0.9, "PBEsol": -0.77, "RPBE": -0.68}], "agreement": {"margin": 0.05, "all methods": {"on_each_member's_sign": {"agree": 6, "disagree": 0}, "on_each_pair's_order": {"agree": 12, "disagree": 0, "too_close_to_tell": 3}}, "PBEsol against r²SCAN": {"on_each_member's_sign": {"agree": 6, "disagree": 0}, "on_each_pair's_order": {"agree": 13, "disagree": 0, "too_close_to_tell": 2}, "mean_difference": 0.03, "mean_absolute_difference_as_percent_of_the_mean_size": 27.4, "mean_absolute_difference_in_changes_between_members_as_percent_of_their_mean_size": 32.0}, "RPBE against r²SCAN": {"on_each_member's_sign": {"agree": 6, "disagree": 0}, "on_each_pair's_order": {"agree": 12, "disagree": 0, "too_close_to_tell": 3}, "mean_difference": 0.0283, "mean_absolute_difference_as_percent_of_the_mean_size": 29.1, "mean_absolute_difference_in_changes_between_members_as_percent_of_their_mean_size": 31.1}}}, {"quantity": "activation energy of that mover's dilute flux in the easiest direction less the perfect crystal's, in eV (with the segregation energy counted)", "methods_and_checks": [{"for": ["the N vacancy", "the Ta vacancy"], "about": "r²SCAN forms and saddles in the DFT code, from a learned potential's search, with the other methods as single points on those structures, scaled to their own lattices. They're at 0 K, with one defect in a small periodic cell. Each migration barrier counts from the lowest state in its own cell, so a boundary that binds the mover can have a higher one than the crystal and still carry more. A migration barrier leaves out the cost of forming the defect. No antisites were sought. Too few measurements could be compared to pass or fail our migration barriers in conducting compounds. The mean error of r²SCAN was 1.56 eV for 3 loosely measured activation energies of guests in films of TiN (205% of their size, with all of ours too high). Such measurements disagree widely, and a film may have open gaps between its grains."}, {"for": ["O in place of N, with one N vacancy", "Al in place of Ta, with one Ta vacancy", "Si in place of Ta, with one Ta vacancy", "Cu in place of Ta, with one Ta vacancy"], "about": "r²SCAN forms and saddles in the DFT code, from a learned potential's search, with the other methods as single points on those structures, scaled to their own lattices. They're at 0 K, with one defect in a small periodic cell. Each migration barrier counts from the lowest state in its own cell, so a boundary that binds the mover can have a higher one than the crystal and still carry more. A migration barrier leaves out the cost of forming the defect. No antisites were sought. Too few measurements could be compared to pass or fail our migration barriers in conducting compounds. The mean error of r²SCAN was 1.56 eV for 3 loosely measured activation energies of guests in films of TiN (205% of their size, with all of ours too high). Such measurements disagree widely, and a film may have open gaps between its grains. The perfect crystal's energy, from which a segregation energy counts, is corrected to a cell of 432 sites, by r²SCAN's change there, in every method. "}], "members": [{"member": "the N vacancy", "r²SCAN": -3.51, "PBEsol": -3.22, "RPBE": -3.04}, {"member": "O in place of N, with one N vacancy", "r²SCAN": -3.17, "PBEsol": -2.79, "RPBE": -2.82}, {"member": "Al in place of Ta, with one Ta vacancy", "note": "For Al in place of Ta, with one Ta vacancy, in the perfect crystal: the final single point at its lowest form is magnetic, which lowers it by 0.06 eV in r²SCAN, and it wasn't relaxed in that state. For Al in place of Ta, with one Ta vacancy, in the perfect crystal: the final single point at its highest point in any direction is magnetic, which lowers it by 0.09 eV in r²SCAN, and it wasn't relaxed in that state.", "r²SCAN": -2.5, "PBEsol": -2.35, "RPBE": -2.44}, {"member": "Si in place of Ta, with one Ta vacancy", "note": "For Si in place of Ta, with one Ta vacancy, in the perfect crystal: the final single point at its highest point in any direction is magnetic, which lowers it by 0.07 eV in r²SCAN, and it wasn't relaxed in that state.", "r²SCAN": -2.66, "PBEsol": -2.44, "RPBE": -2.37}, {"member": "Cu in place of Ta, with one Ta vacancy", "note": "For Cu in place of Ta, with one Ta vacancy, in the perfect crystal: the final single point at its highest point in any direction is magnetic, which lowers it by 0.07 eV in r²SCAN, and it wasn't relaxed in that state.", "r²SCAN": -1.94, "PBEsol": -1.93, "RPBE": -2.11}, {"member": "the Ta vacancy", "r²SCAN": -2.0, "PBEsol": -1.68, "RPBE": -1.59}], "agreement": {"margin": 0.05, "all methods": {"on_each_member's_sign": {"agree": 6, "disagree": 0}, "on_each_pair's_order": {"agree": 13, "disagree": 2}}, "PBEsol against r²SCAN": {"on_each_member's_sign": {"agree": 6, "disagree": 0}, "on_each_pair's_order": {"agree": 14, "disagree": 1}, "mean_difference": 0.228, "mean_absolute_difference_as_percent_of_the_mean_size": 8.7, "mean_absolute_difference_in_changes_between_members_as_percent_of_their_mean_size": 21.1}, "RPBE against r²SCAN": {"on_each_member's_sign": {"agree": 6, "disagree": 0}, "on_each_pair's_order": {"agree": 13, "disagree": 2}, "mean_difference": 0.235, "mean_absolute_difference_as_percent_of_the_mean_size": 11.1, "mean_absolute_difference_in_changes_between_members_as_percent_of_their_mean_size": 37.4}}}]}